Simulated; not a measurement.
{"material": "Pbam Bi₂Al₄O₉(010) on P6₃/mmc WS₂(0001)", "family": "junctions of semiconductors and insulators", "design": {"substrate": "WS2", "film": "Bi2Al4O9", "fit": 1}, "method": "One abrupt interface between two stoichiometric slabs in vacuum, at 0 K, with the film strained to the substrate. Indices are on the axes of each space group's standard setting. Each crystal was relaxed beforehand in r²SCAN+rVV10 in VASP. The learned potential PET-MAD ranked its faces and endings, and with D3 chose the arrangement, and but for magnetic metals and some other magnets set the film's thinning and inner displacements and each slab's far face, which DFT holds as they are. r²SCAN+rVV10 in our DFT code (PAW, 480 eV, dipole correction) relaxed up to 6 Å on each side of the interface, and the same atoms of each slab alone, for up to three pairs of endings. The values are those of the pair with the highest work of separation less the cost of its two cuts, which is the potential's less what the bare slabs gain in DFT. Band edges are those of the unstrained bulk crystals in HSE06, plus any spin–orbit shift from r²SCAN in VASP, lined up by the atoms' potentials in each slab's middle, and followed to the interface along any field there.", "check_against_measurements": {"summary": "The valence offsets were compared with published measurements on 103 pairs, whatever face was measured, and the conduction offsets on 40, many of them derived from measured gaps. They were 0.91 and 0.93 eV off (root mean square). Half of the valence offsets were within 0.38 eV, but 19 missed by over 1 eV, and the worst by 3.9 eV. Sorted afterwards, those with a face that is said to be made neutral by a partly filled plane, or with a warning of a field, did no better than predicting no change, and those with a gap of over 6 eV were about 1.2 eV off. The work and the dipole are unchecked. About a fifth of the library was added after this comparison: most of its magnets, ordered alloys and semimetals, every crystal of over 24 atoms, and those with Pr, Nd or a noble gas.", "properties": {"valence offset": {"bar": "missed, with a mean error in a change of 0.92 eV, against a bar of 0.35 and 1.76 for predicting no change", "least_change_taken_as_resolved": "0.95 eV"}, "conduction offset": {"bar": "missed, with a mean error in a change of 0.70 eV, against a bar of 0.35 and 1.42 for predicting no change", "least_change_taken_as_resolved": "0.95 eV"}}}, "warnings": ["Only those faces of Bi₂Al₄O₉ that have small cells were tried, so it may have one of lower energy.", "Nothing tests how far the two crystals would react in time, or whether this interface could be grown. Other faces, endings or oxygen contents can give very different values."], "substrate": {"formula": "WS2", "space_group": "P6_3/mmc", "lattice_lengths_A": [3.167, 3.167, 12.419], "face": "(0001)", "cells_in_the_ending": 1, "outer_planes_before_relaxing": "S, W at 1.6 Å", "on_the_relaxed_bare_face": "each element's outermost atom lies at a depth of 0.0 Å for S and 1.6 Å for W", "hse06_gap_eV": 1.5, "r2scan_rvv10_gap_without_spin_orbit_coupling_eV": 1.11, "spin_orbit_coupling_included": true, "bare_ionisation_energy_eV": 5.46, "bare_electron_affinity_eV": 3.95}, "film": {"formula": "Bi2Al4O9", "space_group": "Pbam", "lattice_lengths_A": [7.695, 8.102, 5.677], "face": "(010)", "cells_in_the_ending": 1, "outer_planes_before_relaxing": "Bi, O₂ at 0.3 Å, Al at 1.4 Å, O₂ at 2.1 Å", "on_the_relaxed_bare_face": "each element's outermost atom lies at a depth of 0.0 Å for Bi, 0.2 Å for O and 1.6 Å for Al", "note": "The lattice lengths are the unstrained crystal's, and the bare levels the strained film's.", "hse06_gap_eV": 3.86, "r2scan_rvv10_gap_without_spin_orbit_coupling_eV": 3.17, "spin_orbit_coupling_included": true, "bare_ionisation_energy_eV": 6.46, "bare_electron_affinity_eV": 2.6}, "fit": "2 cells of Bi₂Al₄O₉(010) on 10 of WS₂(0001), with [001] along [1-100], in 86.9 Å² and 270 atoms; the film is strained by +2.9% and −3.4% in the plane and −0.1% along its normal", "values": {"valence_offset_eV": -1.0, "conduction_offset_eV": 1.36, "work_of_separation_J_per_m2": 0.18, "shortest_distance_across_A": 3.45, "interface_dipole_eV": 0.0, "alignment": "straddling (type I), with the lower conduction edge in WS₂ and the higher valence edge in WS₂"}, "standard_errors": {}, "definitions": {"valence_offset_eV": "The film's valence edge less the substrate's.", "conduction_offset_eV": "The film's conduction edge less the substrate's.", "work_of_separation_J_per_m2": "The energy to part the interface into two relaxed slabs, with the film still strained.", "shortest_distance_across_A": "The shortest distance between an atom of the substrate and one of the film.", "interface_dipole_eV": "How far joining raises the film's levels against the substrate's, from where a common vacuum level puts them."}, "search": ["the learned potential PET-MAD, with D3's dispersion, relaxed 32 placings, and has a work of separation of 0.20 J/m² for this one", "WS₂ ends, before relaxing and in one cell of its face, in S, W at 1.6 Å", "Bi₂Al₄O₉ ends, before relaxing and in one cell of its face, in Bi, O₂ at 0.3 Å, Al at 1.4 Å, O₂ at 2.1 Å"], "other_endings": [], "bonding": "shortest distance across 3.45 Å (Bi–S, the film's atom first); contacts within 1.17 times their covalent radii and 0.7 Å of both atoms' shortest: none", "structure": {"cell_A": [[0.0, 5.486, 0.0], [-15.837, 0.0, 0.0], [0.0, 0.0, 60.48]], "symbols": "S W S S W S S W S S W S S W S S W S S W S S W S S W S S W S S W S S W S S W S S W S S W S S W S S W S S W S S W S S W S S W S S W S S W S S W S S W S S W S S W S S W S S W S S W S S W S S W S S W S S W S S W S S W S S W S S W S S W S S W S Bi O O Al O O Al Al O O O Al Bi O O O O Bi Al O O Al Al O O O Al Bi O O O O Bi Al O O Al Al O O O Al Bi O O O O Bi Al O O Al Al O O O Al Bi O O O O Bi Al O O Al Al O O O Al O O Bi Bi O O Al O O Al Al O O O Al Bi O O O O Bi Al O O Al Al O O O Al Bi O O O O Bi Al O O Al Al O O O Al Bi O O O O Bi Al O O Al Al O O O Al Bi O O O O Bi Al O O Al Al O O O Al O O Bi", "substrate_atoms": 120, "positions_from_the_learned_potential_A": [[-11.08, 0.91, 7.13], [-12.67, 1.83, 8.7], [-11.09, 0.91, 10.26], [-12.67, 1.83, 13.31], [-11.09, 0.91, 14.87], [-12.67, 1.83, 16.44], [-11.09, 0.91, 19.52], [-12.67, 1.83, 21.08], [-11.09, 0.91, 22.64], [-12.67, 1.84, 25.69], [-11.1, 0.92, 27.26], [-12.67, 1.84, 28.82], [-12.67, 3.66, 7.13], [-14.25, 4.57, 8.7], [-12.67, 3.66, 10.26], [-14.25, 4.57, 13.31], [-12.67, 3.66, 14.87], [-14.25, 4.57, 16.44], [-12.67, 3.66, 19.52], [-14.25, 4.57, 21.08], [-12.67, 3.66, 22.64], [-14.26, 4.58, 25.69], [-12.67, 3.67, 27.26], [-14.25, 4.59, 28.82], [-7.92, 0.91, 7.13], [-9.5, 1.83, 8.7], [-7.92, 0.91, 10.26], [-9.5, 1.83, 13.31], [-7.92, 0.91, 14.87], [-9.5, 1.83, 16.44], [-7.92, 0.91, 19.52], [-9.5, 1.83, 21.08], [-7.92, 0.91, 22.64], [-9.51, 1.84, 25.7], [-7.92, 0.92, 27.26], [-9.52, 1.84, 28.81], [-9.5, 3.66, 7.13], [-11.09, 4.57, 8.7], [-9.5, 3.66, 10.26], [-11.09, 4.57, 13.31], [-9.5, 3.66, 14.87], [-11.09, 4.57, 16.44], [-9.5, 3.66, 19.52], [-11.09, 4.57, 21.08], [-9.5, 3.66, 22.64], [-11.09, 4.58, 25.7], [-9.51, 3.67, 27.26], [-11.09, 4.58, 28.82], [-4.75, 0.91, 7.13], [-6.34, 1.83, 8.7], [-4.75, 0.91, 10.26], [-6.33, 1.83, 13.31], [-4.75, 0.91, 14.87], [-6.33, 1.83, 16.44], [-4.75, 0.91, 19.52], [-6.33, 1.83, 21.08], [-4.75, 0.91, 22.64], [-6.34, 1.84, 25.7], [-4.75, 0.92, 27.26], [-6.34, 1.84, 28.82], [-6.33, 3.66, 7.13], [-7.92, 4.57, 8.7], [-6.33, 3.66, 10.26], [-7.92, 4.57, 13.31], [-6.33, 3.66, 14.87], [-7.92, 4.57, 16.44], [-6.33, 3.66, 19.52], [-7.92, 4.57, 21.08], [-6.33, 3.66, 22.64], [-7.92, 4.58, 25.7], [-6.33, 3.67, 27.26], [-7.92, 4.57, 28.81], [-1.58, 0.91, 7.13], [-3.17, 1.83, 8.7], [-1.58, 0.91, 10.26], [-3.17, 1.83, 13.31], [-1.58, 0.91, 14.87], [-3.17, 1.83, 16.44], [-1.58, 0.91, 19.52], [-3.17, 1.83, 21.08], [-1.58, 0.91, 22.64], [-3.17, 1.84, 25.7], [-1.59, 0.93, 27.26], [-3.17, 1.84, 28.83], [-3.17, 3.66, 7.13], [-4.75, 4.57, 8.7], [-3.17, 3.66, 10.26], [-4.75, 4.57, 13.31], [-3.17, 3.66, 14.87], [-4.75, 4.57, 16.44], [-3.17, 3.66, 19.52], [-4.75, 4.57, 21.08], [-3.17, 3.66, 22.64], [-4.75, 4.58, 25.7], [-3.18, 3.66, 27.26], [-4.76, 4.58, 28.83], [-14.25, 0.91, 7.13], [-0.0, 1.83, 8.7], [-14.25, 0.91, 10.26], [-0.0, 1.83, 13.31], [-14.25, 0.91, 14.87], [-0.0, 1.83, 16.44], [-14.25, 0.91, 19.52], [-0.0, 1.83, 21.08], [-14.25, 0.91, 22.64], [-0.0, 1.84, 25.69], [-14.25, 0.93, 27.25], [-0.0, 1.85, 28.81], [-15.84, 3.66, 7.13], [-1.58, 4.57, 8.7], [-15.84, 3.66, 10.26], [-1.58, 4.57, 13.31], [-0.0, 3.66, 14.87], [-1.58, 4.57, 16.44], [-0.0, 3.66, 19.52], [-1.58, 4.57, 21.08], [-0.0, 3.66, 22.64], [-1.59, 4.58, 25.7], [-0.0, 3.67, 27.26], [-1.59, 4.58, 28.81], [-4.65, 0.46, 53.35], [-3.75, 2.24, 53.14], [-3.38, 4.92, 52.12], [-3.9, 3.3, 51.77], [-5.69, 3.35, 51.45], [-5.87, 0.62, 51.6], [-6.6, 4.68, 50.59], [-6.61, 1.99, 50.6], [-2.98, 2.83, 50.36], [-15.64, 0.58, 50.13], [-15.76, 3.32, 50.25], [-1.52, 3.21, 49.47], [-3.8, 0.64, 49.43], [-5.57, 1.93, 49.08], [-5.6, 4.69, 49.06], [-1.65, 4.63, 48.4], [-1.59, 1.87, 48.31], [-0.01, 0.48, 48.0], [-5.36, 3.31, 47.96], [-3.71, 3.28, 47.36], [-3.72, 0.53, 47.25], [-2.6, 1.95, 46.68], [-2.6, 4.6, 46.68], [-6.56, 3.27, 46.68], [-1.49, 0.54, 46.12], [-1.5, 3.28, 45.99], [-15.68, 3.28, 45.41], [-5.21, 0.53, 45.36], [-3.61, 1.91, 45.01], [-3.61, 4.66, 45.01], [-15.49, 4.66, 44.31], [-15.48, 1.91, 44.31], [-1.25, 0.53, 43.96], [-3.8, 3.28, 43.91], [-5.47, 3.28, 43.34], [-5.45, 0.54, 43.2], [-6.56, 4.6, 42.63], [-6.56, 1.96, 42.64], [-2.61, 3.28, 42.64], [-15.59, 0.54, 42.07], [-15.58, 3.28, 41.94], [-1.41, 3.28, 41.36], [-3.96, 0.54, 41.32], [-5.56, 1.9, 40.96], [-5.57, 4.65, 40.96], [-1.6, 4.65, 40.26], [-1.6, 1.9, 40.27], [-0.0, 0.54, 39.91], [-5.37, 3.28, 39.87], [-3.7, 3.28, 39.29], [-3.72, 0.53, 39.16], [-2.6, 1.95, 38.59], [-2.6, 4.6, 38.59], [-6.56, 3.27, 38.59], [-1.51, 0.55, 38.0], [-1.5, 3.28, 37.92], [-15.69, 3.33, 37.31], [-5.2, 0.44, 37.26], [-3.63, 1.86, 36.96], [-3.56, 4.6, 36.87], [-15.44, 4.71, 36.24], [-15.48, 1.96, 36.19], [-1.4, 0.65, 35.81], [-3.7, 3.18, 35.79], [-5.3, 3.21, 35.02], [-5.4, 0.46, 35.14], [-6.52, 4.54, 34.67], [-6.54, 1.85, 34.69], [-2.23, 2.81, 34.9], [-15.24, 0.64, 33.73], [-15.37, 3.37, 33.81], [-1.32, 3.3, 33.48], [-1.85, 4.92, 33.15], [-1.47, 2.23, 32.12], [-0.56, 0.44, 31.93], [-12.56, 0.46, 53.35], [-11.67, 2.24, 53.14], [-11.3, 4.92, 52.12], [-11.82, 3.3, 51.77], [-13.6, 3.35, 51.45], [-13.79, 0.62, 51.6], [-14.52, 4.68, 50.59], [-14.53, 1.99, 50.6], [-10.89, 2.83, 50.36], [-7.72, 0.58, 50.13], [-7.84, 3.32, 50.25], [-9.44, 3.21, 49.47], [-11.72, 0.64, 49.43], [-13.49, 1.93, 49.08], [-13.51, 4.69, 49.06], [-9.57, 4.63, 48.4], [-9.51, 1.87, 48.31], [-7.92, 0.48, 48.0], [-13.28, 3.31, 47.96], [-11.63, 3.28, 47.36], [-11.64, 0.53, 47.25], [-10.52, 1.95, 46.68], [-10.52, 4.6, 46.68], [-14.48, 3.27, 46.68], [-9.41, 0.54, 46.12], [-9.42, 3.28, 45.99], [-7.76, 3.28, 45.41], [-13.13, 0.53, 45.36], [-11.52, 1.91, 45.01], [-11.52, 4.66, 45.01], [-7.57, 4.66, 44.31], [-7.56, 1.91, 44.31], [-9.17, 0.53, 43.96], [-11.72, 3.28, 43.91], [-13.38, 3.28, 43.34], [-13.37, 0.54, 43.2], [-14.48, 4.6, 42.63], [-14.48, 1.96, 42.64], [-10.53, 3.28, 42.64], [-7.67, 0.54, 42.07], [-7.66, 3.28, 41.94], [-9.33, 3.28, 41.36], [-11.88, 0.54, 41.32], [-13.48, 1.9, 40.96], [-13.49, 4.65, 40.96], [-9.52, 4.65, 40.26], [-9.52, 1.9, 40.27], [-7.92, 0.54, 39.91], [-13.29, 3.28, 39.87], [-11.62, 3.28, 39.29], [-11.64, 0.53, 39.16], [-10.52, 1.95, 38.59], [-10.52, 4.6, 38.59], [-14.48, 3.27, 38.59], [-9.42, 0.52, 38.0], [-9.42, 3.28, 37.92], [-7.77, 3.23, 37.31], [-13.12, 0.63, 37.26], [-11.48, 1.96, 36.87], [-11.55, 4.7, 36.96], [-7.56, 4.6, 36.2], [-7.52, 1.84, 36.23], [-9.32, 0.42, 35.81], [-11.62, 3.38, 35.8], [-13.22, 3.35, 35.02], [-13.32, 0.61, 35.13], [-14.46, 4.71, 34.69], [-14.44, 2.02, 34.66], [-10.15, 3.74, 34.91], [-7.32, 0.43, 33.73], [-7.45, 3.19, 33.82], [-9.24, 3.26, 33.48], [-9.41, 4.32, 32.12], [-9.77, 1.63, 33.15], [-8.48, 0.61, 31.93]], "relaxed_positions_A": [[-11.08, 0.91, 7.13], [-12.67, 1.83, 8.7], [-11.09, 0.91, 10.26], [-12.67, 1.83, 13.31], [-11.09, 0.91, 14.87], [-12.67, 1.83, 16.44], [-11.09, 0.91, 19.52], [-12.67, 1.83, 21.08], [-11.09, 0.91, 22.64], [-12.68, 1.84, 25.73], [-11.1, 0.92, 27.3], [-12.68, 1.84, 28.86], [-12.67, 3.66, 7.13], [-14.25, 4.57, 8.7], [-12.67, 3.66, 10.26], [-14.25, 4.57, 13.31], [-12.67, 3.66, 14.87], [-14.25, 4.57, 16.44], [-12.67, 3.66, 19.52], [-14.25, 4.57, 21.08], [-12.67, 3.66, 22.64], [-14.26, 4.58, 25.73], [-12.68, 3.67, 27.3], [-14.26, 4.58, 28.86], [-7.92, 0.91, 7.13], [-9.5, 1.83, 8.7], [-7.92, 0.91, 10.26], [-9.5, 1.83, 13.31], [-7.92, 0.91, 14.87], [-9.5, 1.83, 16.44], [-7.92, 0.91, 19.52], [-9.5, 1.83, 21.08], [-7.92, 0.91, 22.64], [-9.51, 1.84, 25.74], [-7.93, 0.92, 27.3], [-9.52, 1.84, 28.86], [-9.5, 3.66, 7.13], [-11.09, 4.57, 8.7], [-9.5, 3.66, 10.26], [-11.09, 4.57, 13.31], [-9.5, 3.66, 14.87], [-11.09, 4.57, 16.44], [-9.5, 3.66, 19.52], [-11.09, 4.57, 21.08], [-9.5, 3.66, 22.64], [-11.1, 4.58, 25.73], [-9.52, 3.67, 27.3], [-11.1, 4.58, 28.87], [-4.75, 0.91, 7.13], [-6.34, 1.83, 8.7], [-4.75, 0.91, 10.26], [-6.33, 1.83, 13.31], [-4.75, 0.91, 14.87], [-6.33, 1.83, 16.44], [-4.75, 0.91, 19.52], [-6.33, 1.83, 21.08], [-4.75, 0.91, 22.64], [-6.34, 1.83, 25.74], [-4.76, 0.92, 27.3], [-6.34, 1.84, 28.86], [-6.33, 3.66, 7.13], [-7.92, 4.57, 8.7], [-6.33, 3.66, 10.26], [-7.92, 4.57, 13.31], [-6.33, 3.66, 14.87], [-7.92, 4.57, 16.44], [-6.33, 3.66, 19.52], [-7.92, 4.57, 21.08], [-6.33, 3.66, 22.64], [-7.93, 4.58, 25.74], [-6.34, 3.66, 27.3], [-7.93, 4.57, 28.85], [-1.58, 0.91, 7.13], [-3.17, 1.83, 8.7], [-1.58, 0.91, 10.26], [-3.17, 1.83, 13.31], [-1.58, 0.91, 14.87], [-3.17, 1.83, 16.44], [-1.58, 0.91, 19.52], [-3.17, 1.83, 21.08], [-1.58, 0.91, 22.64], [-3.18, 1.84, 25.73], [-1.6, 0.93, 27.3], [-3.18, 1.84, 28.87], [-3.17, 3.66, 7.13], [-4.75, 4.57, 8.7], [-3.17, 3.66, 10.26], [-4.75, 4.57, 13.31], [-3.17, 3.66, 14.87], [-4.75, 4.57, 16.44], [-3.17, 3.66, 19.52], [-4.75, 4.57, 21.08], [-3.17, 3.66, 22.64], [-4.76, 4.58, 25.74], [-3.18, 3.66, 27.3], [-4.76, 4.58, 28.87], [-14.25, 0.91, 7.13], [-0.0, 1.83, 8.7], [-14.25, 0.91, 10.26], [0.0, 1.83, 13.31], [-14.25, 0.91, 14.87], [0.0, 1.83, 16.44], [-14.25, 0.91, 19.52], [0.0, 1.83, 21.08], [-14.25, 0.91, 22.64], [-0.01, 1.84, 25.73], [-14.26, 0.93, 27.29], [-0.01, 1.85, 28.85], [-15.84, 3.66, 7.13], [-1.58, 4.57, 8.7], [-15.84, 3.66, 10.26], [-1.58, 4.57, 13.31], [0.0, 3.66, 14.87], [-1.58, 4.57, 16.44], [0.0, 3.66, 19.52], [-1.58, 4.57, 21.08], [0.0, 3.66, 22.64], [-1.6, 4.58, 25.73], [-0.01, 3.67, 27.29], [-1.6, 4.58, 28.86], [-4.64, 0.45, 53.35], [-3.75, 2.24, 53.15], [-3.38, 4.92, 52.12], [-3.9, 3.29, 51.78], [-5.68, 3.34, 51.46], [-5.87, 0.62, 51.6], [-6.6, 4.68, 50.6], [-6.61, 1.99, 50.61], [-2.97, 2.82, 50.37], [-15.64, 0.58, 50.14], [-15.76, 3.32, 50.26], [-1.51, 3.2, 49.48], [-3.8, 0.64, 49.44], [-5.57, 1.93, 49.09], [-5.59, 4.68, 49.07], [-1.65, 4.62, 48.41], [-1.58, 1.87, 48.32], [-0.0, 0.47, 48.01], [-5.36, 3.31, 47.97], [-3.71, 3.27, 47.37], [-3.71, 0.53, 47.26], [-2.6, 1.95, 46.69], [-2.6, 4.6, 46.69], [-6.56, 3.27, 46.69], [-1.49, 0.54, 46.13], [-1.5, 3.28, 46.0], [-15.67, 3.28, 45.42], [-5.2, 0.53, 45.37], [-3.6, 1.9, 45.02], [-3.6, 4.66, 45.01], [-15.48, 4.66, 44.32], [-15.48, 1.9, 44.32], [-1.24, 0.53, 43.97], [-3.8, 3.28, 43.92], [-5.46, 3.28, 43.34], [-5.45, 0.54, 43.21], [-6.56, 4.6, 42.64], [-6.56, 1.95, 42.65], [-2.6, 3.28, 42.64], [-15.59, 0.53, 42.08], [-15.58, 3.28, 41.95], [-1.41, 3.28, 41.37], [-3.96, 0.54, 41.33], [-5.56, 1.9, 40.97], [-5.56, 4.65, 40.97], [-1.6, 4.65, 40.27], [-1.6, 1.9, 40.28], [0.0, 0.54, 39.92], [-5.37, 3.28, 39.88], [-3.7, 3.28, 39.3], [-3.71, 0.53, 39.17], [-2.6, 1.95, 38.6], [-2.6, 4.6, 38.6], [-6.56, 3.27, 38.6], [-1.5, 0.55, 38.0], [-1.5, 3.28, 37.92], [-15.68, 3.33, 37.32], [-5.2, 0.45, 37.26], [-3.63, 1.86, 36.97], [-3.56, 4.6, 36.88], [-15.44, 4.71, 36.24], [-15.47, 1.96, 36.21], [-1.38, 0.64, 35.83], [-3.69, 3.18, 35.8], [-5.29, 3.2, 35.03], [-5.39, 0.46, 35.13], [-6.52, 4.54, 34.67], [-6.53, 1.85, 34.7], [-2.23, 2.82, 34.9], [-15.25, 0.64, 33.76], [-15.37, 3.37, 33.82], [-1.32, 3.29, 33.47], [-1.86, 4.91, 33.1], [-1.46, 2.22, 32.11], [-0.53, 0.45, 31.95], [-12.56, 0.45, 53.35], [-11.67, 2.24, 53.15], [-11.3, 4.92, 52.12], [-11.82, 3.29, 51.78], [-13.6, 3.34, 51.46], [-13.79, 0.62, 51.6], [-14.52, 4.68, 50.6], [-14.53, 1.99, 50.61], [-10.89, 2.82, 50.37], [-7.72, 0.58, 50.14], [-7.84, 3.32, 50.26], [-9.43, 3.2, 49.48], [-11.72, 0.64, 49.44], [-13.49, 1.93, 49.09], [-13.51, 4.68, 49.07], [-9.57, 4.62, 48.41], [-9.5, 1.87, 48.32], [-7.92, 0.47, 48.01], [-13.28, 3.31, 47.97], [-11.62, 3.27, 47.37], [-11.63, 0.53, 47.26], [-10.52, 1.95, 46.69], [-10.52, 4.6, 46.69], [-14.48, 3.27, 46.69], [-9.41, 0.54, 46.13], [-9.42, 3.28, 46.0], [-7.76, 3.28, 45.42], [-13.12, 0.53, 45.37], [-11.52, 1.9, 45.02], [-11.52, 4.66, 45.01], [-7.56, 4.66, 44.32], [-7.56, 1.9, 44.32], [-9.16, 0.53, 43.97], [-11.71, 3.28, 43.92], [-13.38, 3.28, 43.34], [-13.37, 0.54, 43.21], [-14.48, 4.6, 42.64], [-14.48, 1.95, 42.65], [-10.52, 3.28, 42.64], [-7.67, 0.53, 42.08], [-7.66, 3.28, 41.95], [-9.32, 3.28, 41.37], [-11.88, 0.54, 41.33], [-13.48, 1.9, 40.97], [-13.48, 4.65, 40.97], [-9.52, 4.65, 40.27], [-9.52, 1.9, 40.28], [-7.92, 0.54, 39.92], [-13.28, 3.28, 39.88], [-11.62, 3.28, 39.3], [-11.63, 0.53, 39.17], [-10.52, 1.95, 38.6], [-10.52, 4.6, 38.6], [-14.48, 3.27, 38.6], [-9.42, 0.52, 38.0], [-9.42, 3.28, 37.92], [-7.77, 3.22, 37.32], [-13.11, 0.62, 37.26], [-11.48, 1.95, 36.88], [-11.55, 4.7, 36.97], [-7.55, 4.6, 36.21], [-7.52, 1.84, 36.24], [-9.3, 0.42, 35.83], [-11.6, 3.37, 35.8], [-13.21, 3.35, 35.03], [-13.31, 0.61, 35.13], [-14.45, 4.7, 34.7], [-14.44, 2.01, 34.67], [-10.15, 3.72, 34.9], [-7.33, 0.43, 33.76], [-7.45, 3.18, 33.82], [-9.23, 3.26, 33.47], [-9.38, 4.33, 32.11], [-9.77, 1.64, 33.09], [-8.44, 0.62, 31.94]], "largest_force_eV_per_A": 0.056}, "run_times": ["structure search with the learned potential PET-MAD and D3 (270 atoms): 832 s on 16 vCPUs (AMD EPYC).", "r²SCAN+rVV10 potentials and edges of a bulk crystal in our DFT code, 2 runs (6 to 30 atoms): 7 s each on 16 vCPUs (AMD EPYC).", "HSE06 band edges of a bulk crystal in our DFT code (6 atoms): 10 s on 16 vCPUs (AMD EPYC).", "HSE06 band edges of a bulk crystal in our DFT code (30 atoms): 16 s on 60 vCPUs (AMD EPYC).", "r²SCAN+rVV10 relaxation of a slab in our DFT code, 3 runs (120 to 270 atoms): 145 to 1,674 s each on 16 vCPUs (Intel Xeon).", "r²SCAN+rVV10 single point of a slab in our DFT code, 3 runs (120 to 270 atoms): 61 to 594 s each on 16 vCPUs (AMD EPYC, Intel Xeon)."]}